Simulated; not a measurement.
{"series": "Paramagnetic pairs with an interstitial H in 4H-SiC, at the charge -1", "what_changes": "its partner (a small v is a vacancy)", "about": "These values are gathered from the members' own records, and the series may have further members that aren't given here. A pair of members is compared in the methods that have both. The methods disagree on it if two put it in opposite orders, each by more than any stated margin, and it's otherwise too close to tell if one is within that margin. Signs are counted likewise. A percentage is null where the mean size is within the margin. Agreement between methods doesn't show that they're right.", "quantities": [{"quantity": "the principal hyperfine coupling of ¹³C, for the shell and along the axis where it's largest in HSE06, in MHz", "methods_and_checks": ["These are calculated by DFT in VASP, in HSE06, a dielectric-dependent PBE0, r²SCAN and PBEsol, all at HSE06's static structure, with no spin–orbit coupling. Even in the hybrids, a small isotropic part can be off by tens of per cent or more for that reason, as each record's tests on radicals show. Each cell has one k-point. For the same spin density a coupling goes as 1/S. Against measured couplings, HSE06's median error in size was 7% for nuclei other than transition-metal guests' own, which passed our check, and 39% for those, which missed it: d³ and d⁵ ions were too small, and the d⁷ and d⁸ ions of Co, Ni and Cu too large."], "members": [{"member": "Al_Si, S = 1/2", "note": "on the quasi-cubic site of Si; never the lowest charge", "HSE06": 46.6, "DD-PBE0": 45.2, "r²SCAN": 51.7, "PBEsol": 41.7}, {"member": "B_C, S = 1/2", "note": "on the quasi-cubic site of C; never the lowest charge. In PBEsol this coupling differs between the one k-point and a mesh by 28% of the larger.", "HSE06": 48.2, "DD-PBE0": 47.6, "r²SCAN": 48.0, "PBEsol": 45.6}, {"member": "B_Si, S = 1/2", "note": "on the hexagonal site of Si", "HSE06": 36.1, "DD-PBE0": 34.1, "r²SCAN": 37.8, "PBEsol": 28.6}, {"member": "Cl_C, S = 1/2", "note": "on the hexagonal site of C", "HSE06": 27.4, "DD-PBE0": 26.2, "r²SCAN": 31.3, "PBEsol": 21.9}, {"member": "Ga_Si, S = 1/2", "note": "on the quasi-cubic site of Si; never the lowest charge", "HSE06": 38.8, "DD-PBE0": 37.3, "r²SCAN": 42.8, "PBEsol": 33.7}, {"member": "H_i, S = 1/2", "note": "never the lowest charge", "HSE06": 35.4, "DD-PBE0": 33.5, "r²SCAN": 40.1, "PBEsol": 29.2}, {"member": "V_Si, S = 1/2", "note": "on the hexagonal site of Si", "HSE06": -19.6, "DD-PBE0": -16.4, "r²SCAN": -18.6, "PBEsol": -12.1}, {"member": "v_Si, S = 1", "note": "on the hexagonal site of Si", "HSE06": 106.0, "DD-PBE0": 99.2, "r²SCAN": 122.0, "PBEsol": 86.6}], "agreement": {"margin": 1.0, "all methods": {"on_each_member's_sign": {"agree": 8, "disagree": 0}, "on_each_pair's_order": {"agree": 26, "disagree": 1, "too_close_to_tell": 1}}, "DD-PBE0 against HSE06": {"on_each_member's_sign": {"agree": 8, "disagree": 0}, "on_each_pair's_order": {"agree": 27, "disagree": 0, "too_close_to_tell": 1}, "mean_difference": -1.52, "mean_absolute_difference_as_percent_of_the_mean_size": 5.2, "mean_absolute_difference_in_changes_between_members_as_percent_of_their_mean_size": 7.8}, "r²SCAN against HSE06": {"on_each_member's_sign": {"agree": 8, "disagree": 0}, "on_each_pair's_order": {"agree": 26, "disagree": 1, "too_close_to_tell": 1}, "mean_difference": 4.53, "mean_absolute_difference_as_percent_of_the_mean_size": 10.2, "mean_absolute_difference_in_changes_between_members_as_percent_of_their_mean_size": 14.0}, "PBEsol against HSE06": {"on_each_member's_sign": {"agree": 8, "disagree": 0}, "on_each_pair's_order": {"agree": 27, "disagree": 0, "too_close_to_tell": 1}, "mean_difference": -5.46, "mean_absolute_difference_as_percent_of_the_mean_size": 16.4, "mean_absolute_difference_in_changes_between_members_as_percent_of_their_mean_size": 21.3}}}, {"quantity": "the principal hyperfine coupling of ²⁹Si, for the shell and along the axis where it's largest in HSE06, in MHz", "methods_and_checks": ["These are calculated by DFT in VASP, in HSE06, a dielectric-dependent PBE0, r²SCAN and PBEsol, all at HSE06's static structure, with no spin–orbit coupling. Even in the hybrids, a small isotropic part can be off by tens of per cent or more for that reason, as each record's tests on radicals show. Each cell has one k-point. For the same spin density a coupling goes as 1/S. Against measured couplings, HSE06's median error in size was 7% for nuclei other than transition-metal guests' own, which passed our check, and 39% for those, which missed it: d³ and d⁵ ions were too small, and the d⁷ and d⁸ ions of Co, Ni and Cu too large."], "members": [{"member": "Al_Si, S = 1/2", "note": "on the quasi-cubic site of Si; never the lowest charge", "HSE06": -49.6, "DD-PBE0": -49.4, "r²SCAN": -53.5, "PBEsol": -48.8}, {"member": "B_C, S = 1/2", "note": "on the quasi-cubic site of C; never the lowest charge. In PBEsol this coupling differs between the one k-point and a mesh by 51% of the larger.", "HSE06": -137.0, "DD-PBE0": -134.0, "r²SCAN": -137.0, "PBEsol": -127.0}, {"member": "B_Si, S = 1/2", "note": "on the hexagonal site of Si", "HSE06": -30.5, "DD-PBE0": -30.4, "r²SCAN": -30.1}, {"member": "Cl_C, S = 1/2", "note": "on the hexagonal site of C", "HSE06": -190.0, "DD-PBE0": -176.0, "r²SCAN": -201.0, "PBEsol": -142.0}, {"member": "Ga_Si, S = 1/2", "note": "on the quasi-cubic site of Si; never the lowest charge", "HSE06": -40.9, "DD-PBE0": -40.5, "r²SCAN": -44.2, "PBEsol": -39.8}, {"member": "H_i, S = 1/2", "note": "never the lowest charge. In PBEsol this coupling differs between the one k-point and a mesh by 12% of the larger.", "HSE06": -72.9, "DD-PBE0": -74.4, "r²SCAN": -79.1, "PBEsol": -78.1}, {"member": "V_Si, S = 1/2", "note": "on the hexagonal site of Si", "HSE06": -28.7, "DD-PBE0": -30.2, "r²SCAN": -32.7, "PBEsol": -33.2}, {"member": "v_Si, S = 1", "note": "on the hexagonal site of Si", "HSE06": 12.8, "DD-PBE0": 11.6, "r²SCAN": 12.4, "PBEsol": 9.56}]}]}